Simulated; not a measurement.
{"film": "amorphous In–Zn oxide (In:Zn = 5:1)", "defect": "one H in an oxygen vacancy", "series": "Single H atoms in oxygen vacancies in amorphous In–Zn oxide (In:Zn = 5:1), from site to site", "method": "Plane-wave PAW DFT in our DFT code, at the one k-point (¼, ¼, ¼) and at the film's own fixed lattice. r²SCAN found the structures, with the middle of a smooth cutoff at 330 eV in the searches and then at 540 eV. HSE06, DD-PBE0 and HISS are single points at those structures, at 510 eV. DD-PBE0 has 1/ε∞ = 0.244 of exact exchange, by the film's calculated ε∞, and HISS is a double range-separated hybrid. An even number of electrons was relaxed without spin, and then tested for a lower magnetic state in r²SCAN, but in the hybrids only at saddles with a narrow gap. \"HSE06, relaxed\" is no single point, but has each structure converged again in HSE06. At each charge DFT relaxed starting structures about the site, and for a full shell that stayed there a learned potential proposed more. The lowest form at the site was taken, which needn't be the lowest in the cell. Where hops were searched, it then settled, step by step, into any lower minimum that it reaches with its electrons kept, either over less than 0.2 eV or, if that minimum is no hop away, by a way no higher than its lowest hop. Values are for the settled form unless they say otherwise. Only forms with the H on metal were searched, and a hydroxyl beside trapped electrons may lie lower. Further electrons count as the defect's if a metal within 4.2 Å of the H has a good share of them, so their trap may be a new bond beside it. Some starts at −1 moved metals or an O by 1 to 3 Å to make room for one, and how fast such a form arises is unknown. The learned potential followed up only the first round of those starts, and only where that gave a new or lower form. A hop moves an O or H by over 1.5 Å to another site, or changes what an H is bonded to. It keeps any trapped electrons at every minimum and saddle on its way, and in r²SCAN has a barrier back of at least 0.15 eV. Its barrier is r²SCAN's highest saddle over the start, with no zero-point energy or correction for images. Where it has several, those within 0.1 eV of that one were tested too, and some lower ones, as where its prefactor is large. Its rate adds the waiting time over any of them that lengthens the wait by a quarter or more in some method. An untested one may still be the slowest. A rate is along that one way, and counts no time in any minimum but the start. A hop's end may fall further. A single hop may be undone, so these aren't the activation energies of diffusion. Climbing-image nudged elastic bands (NEBs) ran towards the likeliest neighbouring minima. A saddle was sought at each hump, and any that converged was relaxed down both sides, until saddles, or NEBs with no hump, joined the two ends, or a few rounds had run. The lowest hops found are given, with each sort of end in turn. Rates are from harmonic transition-state theory with quantum modes and no thermal expansion, times Skodje and Truhlar's tunnelling factor for a parabolic barrier. A prefactor is one saddle's rate divided by exp(−barrier/kT), so it includes the zero-point energy, which the barrier leaves out. Every method's rate has r²SCAN's prefactor, in which any other mode within 15 cm⁻¹ of zero counts as 15. The modes are the whole cell's, at the lower cutoff. Structures and charges are r²SCAN's. In, Ga and Zn count as bonded to O within 2.65, 2.35 and 2.5 Å, and to H within 2.45, 2.2 and 2.25. A bond to O is broken or made if it passes that by 0.15 Å on both sides. Coordinates are in Å from the O, the vacant site, the H or the middle of two H.", "film's_making": "The film is modelled by 7 cubic, periodic and stoichiometric cells of 174 atoms, with no surface and no hydrogen of their own. A learned potential cooled each from a melt, at 30 K/ps from 1,900 to 700 K, at no pressure. Most compositions were cooled more slowly, but those like this one then tend to crystallise. 1 more of this film's cells was dropped for beginning to crystallise. r²SCAN relaxed the cells to zero pressure, though a cube keeps a shear stress of about 1 GPa, and aged them: it put a vacancy (neutral, and +2) or a proton at each O, or a hydride beside each metal atom, relaxed, undid that and relaxed again, and kept any form that was over 0.04 eV lower with no O–O or metal–metal bond. A wider search can still find lower ones. A sputtered or ALD film isn't made so, and its structure may differ.", "known_errors": "At 34 sites r²SCAN's search was repeated with twice the effort and another seed. Of their 50 lowest barriers, 37 stayed within 0.05 eV. The rest moved by a median of 24%, and three several-fold, mostly as the defect began in another form. At the full cutoff and with opposite finite differences, 12 hops' r²SCAN prefactors moved by 0.08 of a decade (root mean square; 20%), but the harmonic approximation itself wasn't tested. Converged again in cells eight times as large, in r²SCAN at the lower cutoff, 61 barriers moved by 0.10 eV (root mean square; 12% of their mean), and most where the defect rearranges the film widely. Nine more had saddles whose filled level lay over r²SCAN's conduction edge or within 0.3 eV of it, and at least four of those ionised. Even with their electrons kept at the defect, the nine fell by 25% on average (17% in HSE06 at those structures), and two by over 75%. At the same structures, 31 r²SCAN barriers differed in VASP by 0.05 eV (root mean square; 6%). Against the RPA at the same structures, 36 barriers of defects with H were on average 12% lower in r²SCAN, and 7 to 8% in HSE06 and DD-PBE0, while HISS's scattered by 12%. For 24 of bare vacancies, the root mean square difference was 5% in HSE06 and DD-PBE0, 10% in r²SCAN and 14% in HISS.", "lab_check": "We found no measured barrier or rate that is known to be this defect's, so these values are unchecked. Models of films' anneals and transistors' drift that were built on like calculations have missed their tests against measurements.", "cell": {"atoms": "In60 Zn12 O102", "side_Å": 13.31, "film's_density_g/cm³": 6.63}, "site": "cell 2, site 136 (In4), an O that was chosen at random, apart from its cell's others", "charges": [{"charge": "+1", "start": {"vacant_O_site_in_the_perfect_film": {"its_metals_(and_how_many_O_each_has)": "In at 2.07 Å (5 O), In at 2.18 Å (6 O), In at 2.22 Å (5 O), In at 2.28 Å (6 O)", "Bader_charge_e": -1.29, "electron's_potential_energy_over_the_mean_at_O_eV": -0.44}, "hydrogen_is": "H on metal", "hydrogen": [{"nearest_O_Å": 2.882, "its_metals": "In at 1.84 Å (4 O), In at 2.03 Å (5 O)", "Bader_charge_e": -0.43}]}, "search": "36 relaxations at neighbouring places, 19 NEBs and 23 saddles", "hops": [{"hop": "from H on metal to a hydroxyl", "saddles_on_the_way": 2, "H_moves_Å": [2.88], "film's_change": {"furthest_move": "O by 0.42 Å"}, "saddle": {"its_unstable_mode_moves_most": "H", "hydrogen": [{"nearest_O_Å": 1.498, "its_metals": "In at 1.93 Å (4 O), In at 2.10 Å (5 O)", "Bader_charge_e": -0.08}], "atoms_within_3.5_Å_of_the_moving_H_xyz": "H 0.00 0.00 0.00; O -0.14 -0.98 -1.13; In -0.40 1.25 1.41; In -0.15 1.10 -1.78; In 2.07 -0.95 -1.12; O -0.66 -0.81 2.46; O -2.57 1.00 1.20; O 2.03 -2.22 0.71; Zn -2.46 -0.87 1.70; O -2.11 1.89 -1.36; O 1.84 0.70 -2.51; O -2.79 -1.87 0.00; In 0.21 -2.77 1.99; In -1.32 -2.98 -1.09; O 3.45 0.14 -0.05", "imaginary_wavenumber_cm⁻¹": 1116}, "end": {"hydrogen_is": "a hydroxyl", "hydrogen": [{"nearest_O_Å": 0.983, "next_O_Å": 1.83, "between_those_O_Å": 2.66, "nearest_O's_metals": "In at 2.29 Å (5 O), In at 2.29 Å (6 O), In at 2.31 Å (6 O)", "Bader_charge_e": 0.58}], "trapped_electrons": {"of_the_highest_filled_level": "In with 4 O has 23% (and gains 0.70 e), In with 5 O has 12% (and gains 0.32 e)", "closest_of_those_metals": "In–In at 2.98 Å, against 3.37 in the perfect film"}}, "end_over_the_start_eV": {"r²SCAN": -0.55, "HSE06": -0.63, "DD-PBE0": -0.62, "HISS": -0.52, "HSE06, relaxed": -0.63}, "barrier_eV": {"r²SCAN": 1.07, "HSE06": 1.1, "DD-PBE0": 1.1, "HISS": 1.29}, "barrier's_range_across_methods": {"eV": 0.22, "percent_of_their_mean": 19}, "zero-point_change_eV": -0.04, "rates": {"100 °C": {"prefactor_THz": 51.0, "log10_of_the_rate_per_second": {"r²SCAN": -0.8, "HSE06": -1.2, "DD-PBE0": -1.2, "HISS": -3.7}, "range_in_decades": 2.9, "H's_rate_over_D's": 2.7}, "250 °C": {"prefactor_THz": 25.0, "log10_of_the_rate_per_second": {"r²SCAN": 3.1, "HSE06": 2.8, "DD-PBE0": 2.8, "HISS": 1.0}, "range_in_decades": 2.1, "H's_rate_over_D's": 1.9}, "400 °C": {"prefactor_THz": 19.0, "log10_of_the_rate_per_second": {"r²SCAN": 5.3, "HSE06": 5.0, "DD-PBE0": 5.0, "HISS": 3.6}, "range_in_decades": 1.6, "H's_rate_over_D's": 1.7}}, "notes": ["At the saddle, relaxing in HSE06 led to another structure, with a move of 0.5 Å, so that has no value."]}, {"hop": "from H on metal to a hydroxyl", "saddles_on_the_way": 2, "H_moves_Å": [2.25], "film's_change": {"furthest_move": "O by 0.76 Å", "move_over_0.5_Å": "5 O and 1 Zn", "bonds_broken": "3 In–O and 1 Zn–O", "bonds_made": "3 In–O and 1 Zn–O"}, "saddle": {"its_unstable_mode_moves_most": "H", "hydrogen": [{"nearest_O_Å": 1.577, "its_metals": "In at 2.07 Å (4 O)", "Bader_charge_e": -0.04}], "atoms_within_3.5_Å_of_the_moving_H_xyz": "H 0.00 0.00 0.00; O 0.92 -1.26 -0.19; In -1.43 1.23 0.85; In 1.74 -0.58 -2.04; In 2.01 1.76 0.71; O -1.89 -0.75 1.93; In -1.22 1.00 -2.50; O 1.95 0.41 2.29; O 2.70 1.05 -1.01; In 2.22 -1.52 1.53; O -1.84 -1.04 -2.57; Zn 0.47 -3.07 -1.25; In -1.20 -2.73 1.61; O 0.78 0.91 -3.22; O 0.51 -2.27 2.59", "imaginary_wavenumber_cm⁻¹": 1211}, "end": {"hydrogen_is": "a hydroxyl", "hydrogen": [{"nearest_O_Å": 0.973, "next_O_Å": 2.84, "between_those_O_Å": 2.94, "nearest_O's_metals": "Zn at 2.15 Å (4 O), In at 2.22 Å (5 O), In at 2.22 Å (5 O)", "Bader_charge_e": 0.56}], "trapped_electrons": {"of_the_highest_filled_level": "In with 4 O has 23% (and gains 0.78 e), In with 5 O has 7% (and gains 0.25 e)", "closest_of_those_metals": "In–In at 3.17 Å, against 3.37 in the perfect film"}}, "end_over_the_start_eV": {"r²SCAN": -0.29, "HSE06": -0.53, "DD-PBE0": -0.52, "HISS": -0.57, "HSE06, relaxed": -0.53}, "barrier_eV": {"r²SCAN": 1.13, "HSE06": 1.04, "DD-PBE0": 1.05, "HISS": 1.14, "HSE06, relaxed": 1.04}, "barrier's_range_across_methods": {"eV": 0.09, "percent_of_their_mean": 9}, "zero-point_change_eV": -0.05, "rates": {"100 °C": {"prefactor_THz": 93.0, "log10_of_the_rate_per_second": {"r²SCAN": -1.3, "HSE06": -0.1, "DD-PBE0": -0.2, "HISS": -1.4, "HSE06, relaxed": -0.1}, "range_in_decades": 1.3, "H's_rate_over_D's": 3.7}, "250 °C": {"prefactor_THz": 38.0, "log10_of_the_rate_per_second": {"r²SCAN": 2.7, "HSE06": 3.5, "DD-PBE0": 3.4, "HISS": 2.6, "HSE06, relaxed": 3.5}, "range_in_decades": 0.9, "H's_rate_over_D's": 2.2}, "400 °C": {"prefactor_THz": 27.0, "log10_of_the_rate_per_second": {"r²SCAN": 4.9, "HSE06": 5.6, "DD-PBE0": 5.6, "HISS": 4.9, "HSE06, relaxed": 5.6}, "range_in_decades": 0.7, "H's_rate_over_D's": 1.8}}}, {"hop": "from H on metal to a hydroxyl", "saddles_on_the_way": 2, "H_moves_Å": [2.66], "film's_change": {"furthest_move": "O by 0.80 Å", "move_over_0.5_Å": "5 O and 1 In", "bonds_broken": "3 In–O", "bonds_made": "3 In–O and 1 Zn–O"}, "saddle": {"its_unstable_mode_moves_most": "H", "hydrogen": [{"nearest_O_Å": 1.596, "its_metals": "In at 1.78 Å (3 O), In at 2.41 Å (5 O)", "Bader_charge_e": -0.07}], "atoms_within_3.5_Å_of_the_moving_H_xyz": "H 0.00 0.00 0.00; O -0.65 1.44 0.21; In -0.50 -1.17 1.24; In -0.27 -1.19 -2.08; O -2.21 -0.24 -1.63; In 0.71 2.50 -0.98; O 0.09 0.93 -2.66; O -2.67 -1.14 0.93; O 2.40 1.19 1.68; In -2.73 1.68 -0.58; O 2.55 1.61 -1.33; O -0.17 -0.63 3.29; In -0.99 2.63 2.00", "imaginary_wavenumber_cm⁻¹": 1098}, "end": {"hydrogen_is": "a hydroxyl", "hydrogen": [{"nearest_O_Å": 0.993, "next_O_Å": 1.8, "between_those_O_Å": 2.79, "nearest_O's_metals": "In at 2.21 Å (6 O), In at 2.22 Å (5 O), In at 2.41 Å (4 O)", "Bader_charge_e": 0.59}], "trapped_electrons": {"of_the_highest_filled_level": "In with 4 O has 21% (and gains 0.64 e), In with 4 O has 13% (and gains 0.43 e)", "closest_of_those_metals": "In–In at 2.95 Å, against 3.37 in the perfect film"}}, "end_over_the_start_eV": {"r²SCAN": -0.23, "HSE06": -0.41, "DD-PBE0": -0.39, "HISS": -0.37, "HSE06, relaxed": -0.4}, "barrier_eV": {"r²SCAN": 1.33, "HSE06": 1.24, "DD-PBE0": 1.26, "HISS": 1.29, "HSE06, relaxed": 1.24}, "barrier's_range_across_methods": {"eV": 0.08, "percent_of_their_mean": 7}, "zero-point_change_eV": -0.01, "rates": {"100 °C": {"prefactor_THz": 18.0, "log10_of_the_rate_per_second": {"r²SCAN": -4.7, "HSE06": -3.5, "DD-PBE0": -3.7, "HISS": -4.2, "HSE06, relaxed": -3.5}, "range_in_decades": 1.1, "H's_rate_over_D's": 2.5}, "250 °C": {"prefactor_THz": 11.0, "log10_of_the_rate_per_second": {"r²SCAN": 0.3, "HSE06": 1.1, "DD-PBE0": 1.0, "HISS": 0.6, "HSE06, relaxed": 1.1}, "range_in_decades": 0.8, "H's_rate_over_D's": 1.8}, "400 °C": {"prefactor_THz": 9.5, "log10_of_the_rate_per_second": {"r²SCAN": 3.0, "HSE06": 3.7, "DD-PBE0": 3.6, "HISS": 3.3, "HSE06, relaxed": 3.7}, "range_in_decades": 0.6, "H's_rate_over_D's": 1.6}}}]}], "note_on_the_runs": "A run of rough relaxations has up to four, with the time of all and the steps of the longest.", "run_times": ["rough r²SCAN relaxations of a search, in our DFT code, 9 runs (174 atoms): 525 to 2,096 s each on 4 vCPUs (AMD EPYC, Intel Xeon).", "rough r²SCAN bands, with their saddles and descents, in our DFT code, 19 runs (174 atoms): 222 to 4,777 s each on 8 vCPUs (AMD EPYC, Intel Xeon).", "r²SCAN saddle search and single point, in our DFT code, 3 runs (174 atoms): 224 to 284 s each on 8 vCPUs (AMD EPYC).", "single points in HSE06, DD-PBE0, HISS, with the search for lower states, in our DFT code, 6 runs (174 atoms): 42 to 78 s each on one H100.", "HSE06 saddle search and single point, in our DFT code, 3 runs (174 atoms): 33 to 65 s each on one H100.", "r²SCAN relaxation and single point, in our DFT code, 3 runs (174 atoms): 174 to 298 s each on 8 vCPUs (AMD EPYC, Intel Xeon).", "HSE06 relaxation and single point, in our DFT code, 3 runs (174 atoms): 30 to 36 s each on one H100.", "the whole cell's rough r²SCAN force constants, by finite differences, in our DFT code, 4 runs (174 atoms): 227 to 251 s each on one H100."]}